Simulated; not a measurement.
{"film": "amorphous In–Ga oxide (In:Ga = 1:2)", "defect": "one H in an oxygen vacancy", "series": "Single H atoms in oxygen vacancies in amorphous In–Ga oxide (In:Ga = 1:2), from site to site", "method": "Plane-wave PAW DFT in our DFT code, at the one k-point (¼, ¼, ¼) and at the film's own fixed lattice. r²SCAN found the structures, with the middle of a smooth cutoff at 330 eV in the searches and then at 540 eV. HSE06, DD-PBE0 and HISS are single points at those structures, at 510 eV. DD-PBE0 has 1/ε∞ = 0.284 of exact exchange, by the film's calculated ε∞, and HISS is a double range-separated hybrid. An even number of electrons was relaxed without spin, and then tested for a lower magnetic state in r²SCAN, but in the hybrids only at saddles with a narrow gap. \"HSE06, relaxed\" is no single point, but has each structure converged again in HSE06. At each charge DFT relaxed starting structures about the site, and for a full shell that stayed there a learned potential proposed more. The lowest form at the site was taken, which needn't be the lowest in the cell. Where hops were searched, it then settled, step by step, into any lower minimum that it reaches with its electrons kept, either over less than 0.2 eV or, if that minimum is no hop away, by a way no higher than its lowest hop. Values are for the settled form unless they say otherwise. Only forms with the H on metal were searched, and a hydroxyl beside trapped electrons may lie lower. Further electrons count as the defect's if a metal within 4.2 Å of the H has a good share of them, so their trap may be a new bond beside it. Some starts at −1 moved metals or an O by 1 to 3 Å to make room for one, and how fast such a form arises is unknown. The learned potential followed up only the first round of those starts, and only where that gave a new or lower form. A hop moves an O or H by over 1.5 Å to another site, or changes what an H is bonded to. It keeps any trapped electrons at every minimum and saddle on its way, and in r²SCAN has a barrier back of at least 0.15 eV. Its barrier is r²SCAN's highest saddle over the start, with no zero-point energy or correction for images. Where it has several, those within 0.1 eV of that one were tested too, and some lower ones, as where its prefactor is large. Its rate adds the waiting time over any of them that lengthens the wait by a quarter or more in some method. An untested one may still be the slowest. A rate is along that one way, and counts no time in any minimum but the start. A hop's end may fall further. A single hop may be undone, so these aren't the activation energies of diffusion. Climbing-image nudged elastic bands (NEBs) ran towards the likeliest neighbouring minima. A saddle was sought at each hump, and any that converged was relaxed down both sides, until saddles, or NEBs with no hump, joined the two ends, or a few rounds had run. The lowest hops found are given, with each sort of end in turn. Rates are from harmonic transition-state theory with quantum modes and no thermal expansion, times Skodje and Truhlar's tunnelling factor for a parabolic barrier. A prefactor is one saddle's rate divided by exp(−barrier/kT), so it includes the zero-point energy, which the barrier leaves out. Every method's rate has r²SCAN's prefactor, in which any other mode within 15 cm⁻¹ of zero counts as 15. The modes are the whole cell's, at the lower cutoff. Structures and charges are r²SCAN's. In, Ga and Zn count as bonded to O within 2.65, 2.35 and 2.5 Å, and to H within 2.45, 2.2 and 2.25. A bond to O is broken or made if it passes that by 0.15 Å on both sides. Coordinates are in Å from the O, the vacant site, the H or the middle of two H.", "film's_making": "The film is modelled by 8 cubic, periodic and stoichiometric cells of 180 atoms, with no surface and no hydrogen of their own. A learned potential cooled each from a melt, at 10 K/ps from 1,900 to 700 K, at no pressure. r²SCAN relaxed the cells to zero pressure, though a cube keeps a shear stress of about 1 GPa, and aged them: it put a vacancy (neutral, and +2) or a proton at each O, or a hydride beside each metal atom, relaxed, undid that and relaxed again, and kept any form that was over 0.04 eV lower with no O–O or metal–metal bond. A wider search can still find lower ones. A sputtered or ALD film isn't made so, and its structure may differ.", "known_errors": "At 34 sites r²SCAN's search was repeated with twice the effort and another seed. Of their 50 lowest barriers, 37 stayed within 0.05 eV. The rest moved by a median of 24%, and three several-fold, mostly as the defect began in another form. At the full cutoff and with opposite finite differences, 12 hops' r²SCAN prefactors moved by 0.08 of a decade (root mean square; 20%), but the harmonic approximation itself wasn't tested. Converged again in cells eight times as large, in r²SCAN at the lower cutoff, 61 barriers moved by 0.10 eV (root mean square; 12% of their mean), and most where the defect rearranges the film widely. Nine more had saddles whose filled level lay over r²SCAN's conduction edge or within 0.3 eV of it, and at least four of those ionised. Even with their electrons kept at the defect, the nine fell by 25% on average (17% in HSE06 at those structures), and two by over 75%. At the same structures, 31 r²SCAN barriers differed in VASP by 0.05 eV (root mean square; 6%). Against the RPA at the same structures, 36 barriers of defects with H were on average 12% lower in r²SCAN, and 7 to 8% in HSE06 and DD-PBE0, while HISS's scattered by 12%. For 24 of bare vacancies, the root mean square difference was 5% in HSE06 and DD-PBE0, 10% in r²SCAN and 14% in HISS.", "lab_check": "We found no measured barrier or rate that is known to be this defect's, so these values are unchecked. Models of films' anneals and transistors' drift that were built on like calculations have missed their tests against measurements.", "cell": {"atoms": "In24 Ga48 O108", "side_Å": 13.18, "film's_density_g/cm³": 5.82}, "site": "cell 8, site 95 (In2Ga), an O that was chosen at random, apart from its cell's others", "charges": [{"charge": "+1", "start": {"vacant_O_site_in_the_perfect_film": {"its_metals_(and_how_many_O_each_has)": "Ga at 1.82 Å (5 O), In at 2.10 Å (5 O), In at 2.21 Å (5 O)", "Bader_charge_e": -1.3, "electron's_potential_energy_over_the_mean_at_O_eV": 0.07}, "hydrogen_is": "H on metal", "hydrogen": [{"nearest_O_Å": 2.736, "its_metals": "Ga at 1.55 Å (4 O)", "Bader_charge_e": -0.38}]}, "search": "36 relaxations at neighbouring places, 26 NEBs and 43 saddles", "ionising": "It can give electrons to the conduction band, as it becomes a hydroxyl. In r²SCAN the lowest such way found has its top 2.83 eV over the start. That is only an upper bound, and has no rate, since the band lies well over its true edge at this k-point.", "hops": [{"hop": "from H on metal to a hydroxyl", "saddles_on_the_way": 1, "H_moves_Å": [2.11], "film's_change": {"furthest_move": "O by 0.20 Å"}, "saddle": {"its_unstable_mode_moves_most": "H", "hydrogen": [{"nearest_O_Å": 1.28, "next_O_Å": 2.64, "between_those_O_Å": 3.28, "nearest_O's_metals": "Ga at 1.86 Å (4 O), Ga at 2.04 Å (5 O), In at 2.14 Å (5 O)", "Bader_charge_e": 0.2}], "atoms_within_3.5_Å_of_the_moving_H_xyz": "H 0.00 0.00 0.00; O -1.23 -0.08 0.33; Ga 1.46 0.36 -1.01; In -0.84 -1.37 2.00; O 0.17 1.10 -2.39; O -0.39 1.35 2.24; Ga -2.39 -0.75 -0.97; Ga -1.95 1.58 1.27; O 1.38 2.52 -0.49; O 0.09 -2.83 0.73; Ga 0.30 -2.73 -1.10; O -1.30 -1.99 -1.80; O 1.33 -1.61 -2.20; Ga -0.30 2.69 -1.44; O -1.21 2.90 0.16; In 0.68 2.97 1.50; O 0.76 -0.80 3.28; In -0.39 -0.69 -3.38", "imaginary_wavenumber_cm⁻¹": 1197}, "end": {"hydrogen_is": "a hydroxyl", "hydrogen": [{"nearest_O_Å": 0.997, "next_O_Å": 2.48, "between_those_O_Å": 2.53, "nearest_O's_metals": "Ga at 1.89 Å (4 O), Ga at 2.11 Å (5 O), In at 2.19 Å (5 O)", "Bader_charge_e": 0.54}], "trapped_electrons": {"of_the_highest_filled_level": "Ga with 4 O has 37% (and gains 1.05 e)"}}, "end_over_the_start_eV": {"r²SCAN": 1.22, "HSE06": 1.24, "DD-PBE0": 1.29, "HISS": 1.47, "HSE06, relaxed": 1.24}, "barrier_eV": {"r²SCAN": 1.45, "HSE06": 1.54, "DD-PBE0": 1.6, "HISS": 1.79, "HSE06, relaxed": 1.54}, "barrier's_range_across_methods": {"eV": 0.34, "percent_of_their_mean": 22}, "zero-point_change_eV": -0.09, "rates": {"100 °C": {"prefactor_THz": 380.0, "log10_of_the_rate_per_second": {"r²SCAN": -5.0, "HSE06": -6.3, "DD-PBE0": -7.0, "HISS": -9.6, "HSE06, relaxed": -6.3}, "range_in_decades": 4.6, "H's_rate_over_D's": 2.9}, "250 °C": {"prefactor_THz": 150.0, "log10_of_the_rate_per_second": {"r²SCAN": 0.2, "HSE06": -0.7, "DD-PBE0": -1.2, "HISS": -3.1, "HSE06, relaxed": -0.7}, "range_in_decades": 3.3, "H's_rate_over_D's": 2.1}, "400 °C": {"prefactor_THz": 95.0, "log10_of_the_rate_per_second": {"r²SCAN": 3.1, "HSE06": 2.4, "DD-PBE0": 2.0, "HISS": 0.6, "HSE06, relaxed": 2.4}, "range_in_decades": 2.6, "H's_rate_over_D's": 1.8}}}, {"hop": "from H on metal to a hydroxyl", "saddles_on_the_way": 1, "H_moves_Å": [2.16], "film's_change": {"furthest_move": "O by 0.26 Å", "bonds_broken": "1 Ga–O"}, "saddle": {"its_unstable_mode_moves_most": "H", "hydrogen": [{"nearest_O_Å": 1.402, "next_O_Å": 2.4, "between_those_O_Å": 2.47, "nearest_O's_metals": "Ga at 2.01 Å (5 O), Ga at 2.07 Å (5 O), In at 2.12 Å (6 O), In at 2.60 Å (6 O)", "its_metals": "Ga at 1.92 Å (3 O)", "Bader_charge_e": 0.15}], "atoms_within_3.5_Å_of_the_moving_H_xyz": "H 0.00 0.00 0.00; O -0.79 0.58 1.00; Ga 0.76 -0.11 -1.76; O -2.22 -0.71 -0.55; In 0.03 2.48 0.55; O 0.71 2.09 -1.46; In -1.54 -1.91 0.99; O 0.08 -1.45 2.34; Ga -2.60 0.95 0.22; O 1.80 1.73 1.49; O -1.88 2.36 -0.75; Ga -0.85 0.06 3.01; O -0.61 0.45 -3.09; Ga -1.02 2.16 -2.37; Ga 3.23 0.81 0.81; O -0.58 -3.40 -0.21", "imaginary_wavenumber_cm⁻¹": 1424}, "end": {"hydrogen_is": "a hydroxyl", "hydrogen": [{"nearest_O_Å": 0.975, "next_O_Å": 2.18, "between_those_O_Å": 2.56, "nearest_O's_metals": "Ga at 2.03 Å (5 O), Ga at 2.03 Å (5 O), In at 2.16 Å (6 O)", "Bader_charge_e": 0.57}], "trapped_electrons": {"of_the_highest_filled_level": "Ga with 3 O has 42% (and gains 1.05 e)"}}, "end_over_the_start_eV": {"r²SCAN": 0.82, "HSE06": 0.82, "DD-PBE0": 0.87, "HISS": 1.01, "HSE06, relaxed": 0.82}, "barrier_eV": {"r²SCAN": 1.68, "HSE06": 1.79, "DD-PBE0": 1.86, "HISS": 2.08, "HSE06, relaxed": 1.79}, "barrier's_range_across_methods": {"eV": 0.4, "percent_of_their_mean": 22}, "zero-point_change_eV": -0.1, "rates": {"100 °C": {"prefactor_THz": 2500.0, "log10_of_the_rate_per_second": {"r²SCAN": -7.3, "HSE06": -8.8, "DD-PBE0": -9.7, "HISS": -12.7, "HSE06, relaxed": -8.7}, "range_in_decades": 5.4, "H's_rate_over_D's": 6.2}, "250 °C": {"prefactor_THz": 450.0, "log10_of_the_rate_per_second": {"r²SCAN": -1.5, "HSE06": -2.6, "DD-PBE0": -3.2, "HISS": -5.4, "HSE06, relaxed": -2.6}, "range_in_decades": 3.9, "H's_rate_over_D's": 2.5}, "400 °C": {"prefactor_THz": 250.0, "log10_of_the_rate_per_second": {"r²SCAN": 1.8, "HSE06": 1.0, "DD-PBE0": 0.5, "HISS": -1.2, "HSE06, relaxed": 1.0}, "range_in_decades": 3.0, "H's_rate_over_D's": 2.0}}}, {"hop": "from H on metal to a hydroxyl", "saddles_on_the_way": 1, "H_moves_Å": [2.79], "film's_change": {"furthest_move": "O by 0.59 Å", "move_over_0.5_Å": "1 O and 1 Ga", "bonds_broken": "1 In–O and 1 Ga–O"}, "saddle": {"its_unstable_mode_moves_most": "H", "hydrogen": [{"nearest_O_Å": 1.279, "next_O_Å": 2.65, "between_those_O_Å": 3.18, "nearest_O's_metals": "Ga at 1.89 Å (4 O), Ga at 1.96 Å (4 O), In at 2.43 Å (6 O)", "Bader_charge_e": 0.15}], "atoms_within_3.5_Å_of_the_moving_H_xyz": "H 0.00 0.00 0.00; O -0.16 -0.79 -0.99; Ga 0.05 1.64 0.29; Ga -1.36 -1.78 0.08; Ga 1.67 -1.46 -1.10; O 1.38 1.99 -1.10; O 2.70 -0.39 -0.01; O -1.37 2.11 -1.10; In -1.93 0.39 -2.16; O -1.44 -1.79 1.90; O -2.86 -0.93 -0.63; O 1.35 -2.87 0.05; In 2.55 -1.14 1.90; O -2.94 0.99 1.53", "imaginary_wavenumber_cm⁻¹": 1076}, "end": {"hydrogen_is": "a hydroxyl", "hydrogen": [{"nearest_O_Å": 0.982, "next_O_Å": 1.96, "between_those_O_Å": 2.93, "nearest_O's_metals": "Ga at 1.93 Å (4 O), Ga at 1.98 Å (4 O)", "Bader_charge_e": 0.59}], "trapped_electrons": {"of_the_highest_filled_level": "Ga with 3 O has 45% (and gains 1.10 e)"}}, "end_over_the_start_eV": {"r²SCAN": 1.5, "HSE06": 1.5, "DD-PBE0": 1.55, "HISS": 1.71, "HSE06, relaxed": 1.5}, "barrier_eV": {"r²SCAN": 1.82, "HSE06": 1.89, "DD-PBE0": 1.93, "HISS": 2.07, "HSE06, relaxed": 1.89}, "barrier's_range_across_methods": {"eV": 0.25, "percent_of_their_mean": 13}, "zero-point_change_eV": -0.05, "rates": {"100 °C": {"prefactor_THz": 71.0, "log10_of_the_rate_per_second": {"r²SCAN": -10.7, "HSE06": -11.7, "DD-PBE0": -12.3, "HISS": -14.1, "HSE06, relaxed": -11.6}, "range_in_decades": 3.4, "H's_rate_over_D's": 2.7}, "250 °C": {"prefactor_THz": 36.0, "log10_of_the_rate_per_second": {"r²SCAN": -4.0, "HSE06": -4.6, "DD-PBE0": -5.1, "HISS": -6.4, "HSE06, relaxed": -4.6}, "range_in_decades": 2.4, "H's_rate_over_D's": 1.9}, "400 °C": {"prefactor_THz": 27.0, "log10_of_the_rate_per_second": {"r²SCAN": -0.2, "HSE06": -0.7, "DD-PBE0": -1.0, "HISS": -2.1, "HSE06, relaxed": -0.7}, "range_in_decades": 1.9, "H's_rate_over_D's": 1.7}}}]}], "note_on_the_runs": "A run of rough relaxations has up to four, with the time of all and the steps of the longest.", "run_times": ["rough r²SCAN relaxations of a search, in our DFT code, 9 runs (180 atoms): 211 to 922 s each on 8 vCPUs (AMD EPYC).", "rough r²SCAN bands, with their saddles and descents, in our DFT code, 26 runs (180 atoms): 409 to 2,118 s each on 8 vCPUs (AMD EPYC, Intel Xeon).", "r²SCAN saddle search and single point, in our DFT code, 4 runs (180 atoms): 226 to 2,132 s each on 8 vCPUs (AMD EPYC, Intel Xeon).", "single points in HSE06, DD-PBE0, HISS, with the search for lower states, in our DFT code, 6 runs (180 atoms): 835 to 2,826 s each on 16 vCPUs (AMD EPYC, Intel Xeon).", "HSE06 saddle search and single point, in our DFT code, 3 runs (180 atoms): 608 to 2,401 s each on 16 vCPUs (AMD EPYC, Intel Xeon).", "r²SCAN relaxation and single point, in our DFT code, 3 runs (180 atoms): 316 to 1,085 s each on 8 vCPUs (Intel Xeon).", "HSE06 relaxation and single point, in our DFT code, 3 runs (180 atoms): 430 to 684 s each on 16 vCPUs (AMD EPYC, Intel Xeon).", "the whole cell's rough r²SCAN force constants, by finite differences, in our DFT code, 4 runs (180 atoms): 20,202 to 22,865 s each on 4 vCPUs (AMD EPYC, Intel Xeon)."]}